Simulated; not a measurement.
{"material": "Fm-3m PbSe(100) on Fm-3m NiO(100)", "family": "junctions of semiconductors and insulators", "design": {"substrate": "NiO", "film": "PbSe", "fit": 1}, "method": "One abrupt interface between two stoichiometric slabs in vacuum, at 0 K, with the film strained to the substrate. Indices are on the axes of each space group's standard setting. Each crystal was relaxed beforehand in r²SCAN+rVV10 in VASP. The learned potential PET-MAD ranked its faces and endings, and with D3 chose the arrangement, and but for magnetic metals and some other magnets set the film's thinning and inner displacements and each slab's far face, which DFT holds as they are. r²SCAN+rVV10 in our DFT code (PAW, 480 eV, dipole correction) relaxed up to 6 Å on each side of the interface, and the same atoms of each slab alone, for up to three pairs of endings. The values are those of the pair with the highest work of separation less the cost of its two cuts, which is the potential's less what the bare slabs gain in DFT. Band edges are those of the unstrained bulk crystals in HSE06, plus any spin–orbit shift, lined up by the atoms' potentials in each slab's middle, and followed to the interface along any field there. The spin–orbit shifts of PbSe are HSE06's own, on that build. They're how far the whole zone's edges move, against the mean potential, when the coupling is turned on.", "check_against_measurements": {"summary": "The valence offsets were compared with published measurements on 103 pairs, whatever face was measured, and the conduction offsets on 40, many of them derived from measured gaps. They were 0.91 and 0.93 eV off (root mean square). Half of the valence offsets were within 0.38 eV, but 19 missed by over 1 eV, and the worst by 3.9 eV. Sorted afterwards, those with a face that is said to be made neutral by a partly filled plane, or with a warning of a field, did no better than predicting no change, and those with a gap of over 6 eV were about 1.2 eV off. The work and the dipole are unchecked. About a fifth of the library was added after this comparison: most of its magnets, ordered alloys and semimetals, every crystal of over 24 atoms, and those with Pr, Nd or a noble gas.", "properties": {"valence offset": {"bar": "missed, with a mean error in a change of 0.92 eV, against a bar of 0.35 and 1.76 for predicting no change", "least_change_taken_as_resolved": "0.95 eV"}, "conduction offset": {"bar": "missed, with a mean error in a change of 0.70 eV, against a bar of 0.35 and 1.42 for predicting no change", "least_change_taken_as_resolved": "0.95 eV"}}}, "known_limit": "Our DFT code often warns that a k-mesh, which is shifted off Γ, lacks the crystal's symmetry. For 107 bulk crystals with that warning, the HSE06 gaps were within 0.1 eV of VASP's. Its effect on the slabs is untested.", "warnings": ["HSE06 can miss a magnet's gap by over 1 eV. It makes those of iron(III)'s and chromium(III)'s oxides too wide, and those of manganese(II)'s compounds too narrow.", "Nothing tests how far the two crystals would react in time, or whether this interface could be grown. Other faces, endings or oxygen contents can give very different values."], "caution": "Some of these results are doubtful; see the notes after them.", "substrate": {"formula": "NiO", "space_group": "Fm-3m", "lattice_lengths_A": [4.149, 4.149, 4.149], "face": "(100)", "cells_in_the_ending": 1, "outer_planes_before_relaxing": "Ni₂O₂, Ni₂O₂ at 2.1 Å", "on_the_relaxed_bare_face": "each element's outermost atom lies at a depth of 0.0 Å for O and 0.0 Å for Ni", "space_group_note": "The group is that without the spins. The cell was relaxed in a magnetic order of lower symmetry.", "hse06_gap_eV": 4.62, "r2scan_rvv10_gap_without_spin_orbit_coupling_eV": 2.4, "spin_orbit_coupling_included": false, "bare_ionisation_energy_eV": 6.06, "bare_electron_affinity_eV": 1.44}, "film": {"formula": "PbSe", "space_group": "Fm-3m", "lattice_lengths_A": [6.145, 6.145, 6.145], "face": "(100)", "cells_in_the_ending": 1, "outer_planes_before_relaxing": "PbSe, PbSe at 3.1 Å", "on_the_relaxed_bare_face": "each element's outermost atom lies at a depth of 0.0 Å for Se and 0.0 Å for Pb", "note": "The lattice lengths are the unstrained crystal's, and the bare levels the strained film's.", "hse06_gap_eV": 0.15, "r2scan_rvv10_gap_without_spin_orbit_coupling_eV": 0.57, "spin_orbit_coupling_included": true, "bare_ionisation_energy_eV": 4.33, "bare_electron_affinity_eV": 4.18}, "fit": "2 cells of PbSe(100) on 2 of NiO(100), with [010] along [01-1], in 34.4 Å² and 104 atoms; the film is strained by −4.4% and −4.6% in the plane and +1.1% along its normal", "values": {"valence_offset_eV": 1.18, "conduction_offset_eV": -3.28, "work_of_separation_J_per_m2": 0.94, "shortest_distance_across_A": 2.76, "interface_dipole_eV": -0.55, "alignment": "straddling (type I), with the lower conduction edge in PbSe and the higher valence edge in PbSe"}, "standard_errors": {}, "definitions": {"valence_offset_eV": "The film's valence edge less the substrate's.", "conduction_offset_eV": "The film's conduction edge less the substrate's.", "work_of_separation_J_per_m2": "The energy to part the interface into two relaxed slabs, with the film still strained.", "shortest_distance_across_A": "The shortest distance between an atom of the substrate and one of the film.", "interface_dipole_eV": "How far joining raises the film's levels against the substrate's, from where a common vacuum level puts them."}, "search": ["the learned potential PET-MAD, with D3's dispersion, relaxed 32 placings, and has a work of separation of 0.63 J/m² for this one", "NiO ends, before relaxing and in one cell of its face, in Ni₂O₂, Ni₂O₂ at 2.1 Å", "PbSe ends, before relaxing and in one cell of its face, in PbSe, PbSe at 3.1 Å", "the potential has no spin, and was given Mg in place of Ni"], "other_endings": [], "bonding": "shortest distance across 2.76 Å (Se–Ni, the film's atom first); contacts within 1.17 times their covalent radii and 0.7 Å of both atoms' shortest: Se–Ni 5.8 per nm² at 2.76 Å, Pb–Ni 5.8 per nm² at 2.79 Å", "magnetism": ["bulk NiO is antiferromagnetic, with 1.6 µB on Ni, which came lowest from 3 collinear starts in VASP's r²SCAN before it was relaxed, by 170 meV for each magnetic atom; longer and non-collinear orders weren't tried, and the real crystal's may differ", "in our DFT code's spheres, which differ from VASP's, its magnetic atoms nearest the interface have 1.5 to 1.6 µB on Ni, against 1.6 µB on Ni at the bare face; inside the slab they have 1.6 µB on Ni", "NiO's cells are counted as magnetic ones, and its slab's moments needn't cancel", "with spins started as in the bulk, the joined cell has 0.0 µB, and its parts 0.0"], "moments_of_the_structures_atoms_bohr_magnetons": [1.56, 0.06, -1.56, -0.06, 1.58, -0.03, -1.58, 0.03, 1.56, -0.0, -1.56, 0.0, 1.57, -0.0, -1.57, 0.0, 1.57, -0.0, -1.57, 0.0, 1.57, 0.0, -1.57, 0.0, 1.55, -0.0, -1.57, 0.0, 1.56, 0.01, -1.56, -0.05, 1.56, -0.05, -1.46, 0.05, 1.56, 0.06, -1.56, -0.06, 1.58, -0.03, -1.58, 0.03, 1.56, -0.0, -1.56, 0.0, 1.57, -0.0, -1.57, 0.0, 1.57, -0.0, -1.57, 0.0, 1.57, -0.0, -1.57, -0.0, 1.57, -0.0, -1.55, 0.0, 1.56, 0.05, -1.56, -0.01, 1.46, -0.05, -1.56, 0.05, 0.0, 0.0, 0.0, 0.0, -0.0, 0.0, -0.0, -0.0, -0.0, -0.0, -0.0, -0.0, -0.01, -0.02, -0.02, -0.02, -0.0, -0.0, -0.0, -0.0, 0.0, -0.0, 0.0, 0.0, 0.0, 0.0, 0.0, 0.0, 0.01, 0.02, 0.02, 0.02], "structure": {"cell_A": [[0.0, 5.862, 0.0], [-5.873, 0.0, 0.0], [0.0, 0.0, 56.0]], "symbols": "Ni O Ni O Ni O Ni O Ni O Ni O Ni O Ni O Ni O Ni O Ni O Ni O Ni O Ni O Ni O Ni O Ni O Ni O Ni O Ni O Ni O Ni O Ni O Ni O Ni O Ni O Ni O Ni O Ni O Ni O Ni O Ni O Ni O Ni O Ni O Ni O Pb Se Pb Se Pb Se Pb Se Pb Se Pb Se Pb Se Pb Se Pb Se Pb Se Pb Se Pb Se Pb Se Pb Se Pb Se Pb Se", "substrate_atoms": 72, "positions_from_the_learned_potential_A": [[-2.94, 5.84, 7.25], [-1.47, 1.44, 7.24], [-2.94, 2.91, 7.26], [-1.47, 4.37, 7.24], [-1.47, 1.44, 9.35], [-2.94, 2.91, 9.37], [-1.47, 4.37, 9.35], [-2.94, 5.84, 9.37], [-2.94, 2.91, 11.46], [-1.47, 4.37, 11.47], [-2.94, 5.84, 11.46], [-1.47, 1.44, 11.47], [-1.47, 4.37, 13.57], [-2.94, 5.84, 13.57], [-1.47, 1.44, 13.57], [-2.94, 2.91, 13.57], [-2.94, 5.84, 15.64], [-1.47, 1.45, 15.64], [-2.94, 2.91, 15.64], [-1.47, 4.38, 15.64], [-1.47, 1.45, 17.71], [-2.94, 2.92, 17.71], [-1.47, 4.38, 17.71], [-2.94, 5.85, 17.71], [-2.93, 2.92, 19.83], [-1.47, 4.38, 19.8], [-2.94, 5.85, 19.83], [-1.47, 1.45, 19.8], [-1.47, 4.38, 21.94], [-2.93, 5.85, 21.9], [-1.47, 1.45, 21.94], [-2.93, 2.92, 21.9], [-2.93, 5.85, 24.15], [-1.46, 1.45, 24.02], [-2.93, 2.92, 23.96], [-1.47, 4.38, 24.03], [-0.0, 5.84, 7.25], [-4.41, 1.44, 7.24], [-0.0, 2.91, 7.26], [-4.41, 4.37, 7.24], [-4.41, 1.44, 9.35], [-0.0, 2.91, 9.37], [-4.41, 4.37, 9.35], [-0.0, 5.84, 9.37], [-0.0, 2.91, 11.46], [-4.41, 4.37, 11.47], [-0.0, 5.84, 11.46], [-4.41, 1.44, 11.47], [-4.4, 4.37, 13.57], [-5.87, 5.84, 13.57], [-4.4, 1.44, 13.57], [-5.87, 2.91, 13.57], [-5.87, 5.84, 15.64], [-4.4, 1.45, 15.64], [-5.87, 2.91, 15.64], [-4.4, 4.38, 15.64], [-4.4, 1.45, 17.71], [-5.87, 2.92, 17.71], [-4.4, 4.38, 17.71], [-5.87, 5.85, 17.71], [-5.87, 2.92, 19.83], [-4.4, 4.38, 19.8], [-5.87, 5.85, 19.83], [-4.4, 1.45, 19.8], [-4.4, 4.38, 21.94], [-5.87, 5.85, 21.9], [-4.4, 1.45, 21.94], [-5.87, 2.92, 21.91], [-5.87, 5.85, 23.96], [-4.4, 1.45, 24.03], [-5.87, 2.92, 24.15], [-4.4, 4.38, 24.03], [-0.02, 2.95, 48.76], [-2.95, 2.95, 48.73], [-2.95, 2.94, 45.79], [-0.01, 2.94, 45.81], [-0.02, 2.95, 42.59], [-2.95, 2.95, 42.59], [-2.95, 2.95, 39.48], [-0.02, 2.95, 39.48], [-0.02, 2.95, 36.38], [-2.95, 2.95, 36.38], [-2.95, 2.95, 33.27], [-0.02, 2.95, 33.27], [-0.01, 2.93, 30.12], [-2.94, 2.93, 30.0], [-2.95, 2.93, 27.11], [-0.01, 2.93, 27.15], [-2.96, 0.02, 48.76], [-0.02, 0.02, 48.73], [-0.01, 0.01, 45.79], [-2.95, 0.01, 45.81], [-2.95, 0.02, 42.59], [-0.02, 0.02, 42.59], [-0.02, 0.02, 39.48], [-2.95, 0.02, 39.48], [-2.95, 0.02, 36.38], [-0.02, 0.02, 36.38], [-0.02, 0.02, 33.27], [-2.95, 0.02, 33.27], [-2.95, 0.0, 30.12], [-0.01, 5.86, 30.0], [-0.01, 0.0, 27.11], [-2.94, 5.86, 27.15]], "relaxed_positions_A": [[-2.94, 5.84, 7.25], [-1.47, 1.44, 7.24], [-2.94, 2.91, 7.26], [-1.47, 4.37, 7.24], [-1.47, 1.44, 9.35], [-2.94, 2.91, 9.37], [-1.47, 4.37, 9.35], [-2.94, 5.84, 9.37], [-2.94, 2.91, 11.46], [-1.47, 4.37, 11.47], [-2.94, 5.84, 11.46], [-1.47, 1.44, 11.47], [-1.47, 4.37, 13.57], [-2.94, 5.84, 13.57], [-1.47, 1.44, 13.57], [-2.94, 2.91, 13.57], [-2.94, 5.84, 15.64], [-1.47, 1.45, 15.64], [-2.94, 2.91, 15.64], [-1.47, 4.38, 15.64], [-1.47, 1.45, 17.71], [-2.94, 2.92, 17.71], [-1.47, 4.38, 17.71], [-2.94, 5.85, 17.71], [-2.94, 2.92, 19.79], [-1.47, 4.38, 19.8], [-2.94, 5.85, 19.81], [-1.47, 1.45, 19.8], [-1.47, 4.39, 21.89], [-2.94, 5.86, 21.9], [-1.47, 1.46, 21.89], [-2.94, 2.92, 21.86], [-2.94, 5.87, 24.04], [-1.47, 1.47, 23.93], [-2.94, 2.94, 23.89], [-1.47, 4.4, 23.93], [-0.0, 5.84, 7.25], [-4.41, 1.44, 7.24], [-0.0, 2.91, 7.26], [-4.41, 4.37, 7.24], [-4.41, 1.44, 9.35], [-0.0, 2.91, 9.37], [-4.41, 4.37, 9.35], [-0.0, 5.84, 9.37], [-0.0, 2.91, 11.46], [-4.41, 4.37, 11.47], [-0.0, 5.84, 11.46], [-4.41, 1.44, 11.47], [-4.4, 4.37, 13.57], [-5.87, 5.84, 13.57], [-4.4, 1.44, 13.57], [-5.87, 2.91, 13.57], [-5.87, 5.84, 15.64], [-4.4, 1.45, 15.64], [-5.87, 2.91, 15.64], [-4.4, 4.38, 15.64], [-4.4, 1.45, 17.71], [-5.87, 2.92, 17.71], [-4.4, 4.38, 17.71], [-5.87, 5.85, 17.71], [-5.87, 2.92, 19.81], [-4.4, 4.38, 19.8], [-5.87, 5.85, 19.79], [-4.4, 1.45, 19.8], [-4.4, 4.39, 21.89], [-5.87, 5.85, 21.86], [-4.4, 1.46, 21.89], [-5.87, 2.93, 21.9], [-5.87, 5.87, 23.89], [-4.41, 1.47, 23.93], [-5.87, 2.93, 24.04], [-4.4, 4.4, 23.93], [-0.01, 2.93, 48.39], [-2.94, 2.93, 48.36], [-2.94, 2.93, 45.42], [-0.0, 2.93, 45.44], [-0.01, 2.94, 42.22], [-2.95, 2.94, 42.22], [-2.95, 2.94, 39.11], [-0.01, 2.94, 39.11], [-0.01, 2.94, 36.01], [-2.95, 2.94, 36.01], [-2.95, 2.94, 32.9], [-0.01, 2.94, 32.9], [-0.01, 2.93, 29.77], [-2.94, 2.93, 29.71], [-2.95, 2.93, 26.68], [-0.01, 2.93, 26.8], [-2.95, 0.0, 48.39], [-0.01, 0.0, 48.36], [-0.0, 0.0, 45.42], [-2.94, -0.0, 45.44], [-2.95, 0.0, 42.22], [-0.01, 0.0, 42.22], [-0.01, 0.0, 39.11], [-2.95, 0.0, 39.11], [-2.95, 0.0, 36.01], [-0.01, 0.0, 36.01], [-0.01, 0.0, 32.9], [-2.95, 0.0, 32.9], [-2.94, 0.0, 29.77], [-0.01, 5.86, 29.71], [-0.01, 0.0, 26.68], [-2.95, 5.87, 26.8]], "largest_force_eV_per_A": 0.066}, "notes_on_the_results": {"warnings": ["In the slab of PbSe, the elements' potentials have shifted from the bulk's by amounts that differ by 0.25 eV, and their mean places its edges.", "Spin–orbit coupling may close or invert PbSe's gap, so its edges may be out by a few tenths of an eV.", "The comparison with measurements had no search of the whole zone, and took every spin–orbit shift from r²SCAN, so it doesn't test how the edges of PbSe are found here."]}, "run_times": ["structure search with the learned potential PET-MAD and D3 (104 atoms): 132 s on 16 vCPUs (Intel Xeon).", "r²SCAN+rVV10 potentials and edges of a bulk crystal in our DFT code, 2 runs (2 to 4 atoms): 4 to 7 s each on 16 vCPUs (AMD EPYC).", "HSE06 band edges of a bulk crystal in our DFT code, 2 runs (2 to 4 atoms): 6 to 9 s each on 16 vCPUs (AMD EPYC).", "r²SCAN+rVV10 relaxation of a slab in our DFT code, 3 runs (32 to 104 atoms): 76 to 3,533 s each on 16 vCPUs (Intel Xeon).", "r²SCAN+rVV10 single point of a slab in our DFT code, 3 runs (32 to 104 atoms): 26 to 434 s each on 16 vCPUs (Intel Xeon).", "HSE06 band edges of NiO, at listed points and over the zone, in our DFT code (4 atoms): 10 s on 16 vCPUs (AMD EPYC).", "HSE06 band edges of PbSe, at listed points and over the zone, in our DFT code (2 atoms): 9 s on 16 vCPUs (Intel Xeon).", "HSE06 band edges of PbSe over the zone, without and with spin–orbit coupling, each started from r²SCAN, in our DFT code (2 atoms): 41 s on 16 vCPUs (Intel Xeon)."]}